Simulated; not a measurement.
{"formula": "RbNb3O8", "space_group": "Pmmn", "property": "Bader charges", "method": {"name": "r²SCAN, with Bader's analysis of the density", "program": "our DFT code", "known_error": "In our tests on over 100 crystals, our DFT code's and VASP's mean charges of an element differed by 0.01 e in the median, and by about 0.3 e at most, in perchlorates, where our DFT code's match a calculation with all the electrons."}, "notes": ["Sites are numbered by element in the order of the structure's list, and are given only where an element's atoms differ by 0.05 e or more.", "A Bader charge is not an oxidation state: in a salt it's usually smaller, and in an alloy it also counts how the atoms share the space.", "Our own script averages the atoms' charges, and gives any maximum of the density on a bond between two like atoms of a non-metal or metalloid to those atoms.", "The remaining notes are on the crystal's structure and ground state.", "In a wide-gap oxide of Ti, V, Nb, Ta, Mo or W, the gap in r²SCAN is typically 0 to 15% below the measured edge of absorption, by our tests."], "structure": {"origin_choice": 2, "cell": {"a": 3.804, "b": 9.122, "c": 11.204}, "sites": [["Rb", "2a", 0.25, 0.25, 0.0524], ["Nb", "2b", 0.25, 0.75, 0.4882], ["Nb", "4e", 0.25, 0.0617, 0.7222], ["O", "2a", 0.25, 0.25, 0.5622], ["O", "2a", 0.25, 0.25, 0.8036], ["O", "4e", 0.25, 0.5524, 0.8476], ["O", "4e", 0.25, 0.5939, 0.3279], ["O", "4e", 0.25, 0.5961, 0.5907]], "relaxed_in": "r²SCAN", "starting_structure": "a guess, made by putting other elements into another crystal's structure, and relaxing or resizing it with learned potentials"}, "values": {"mean_charges_e": {"Rb": 0.9, "Nb": 2.83, "O": -1.17}, "charges_of_unlike_sites_e": {"O1": -1.28, "O2": -1.19, "O3": -1.07, "O4": -1.25, "O5": -1.13}, "mean_basin_volumes_Å3": {"Rb": 27.5, "Nb": 9.7, "O": 16.4}}, "ground_state": {"method": "r²SCAN", "program": "our DFT code", "energy_above_hull_meV_per_atom": 0, "magnetic_order": "none"}, "notes_on_the_results": {"notes": ["The basins leave out 3% of the cell, where the density is under 0.001 electrons per bohr³."]}, "run_times": {"this_property": ["Our DFT code, r²SCAN single point with Bader charges (24 atoms, 108 k-points): 6 s on 16 vCPUs (AMD EPYC)."]}}